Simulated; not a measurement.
{"property": "segregation of a dopant, solute or vacancy to a planar fault", "host": "InAs", "host_structure": "zinc-blende", "fault": "antiphase boundary on (1 1 0)", "guest": "Sb on a site of In, neutral", "series": ["Guests on sites of In at the antiphase boundary on (1 1 0) in zinc-blende InAs"], "definition": "A segregation energy is that of the cell with the guest at a site, less that with it at the reference, 7.5 Å from the fault's middle. A negative one means that the fault binds the guest. The two elements change places across the boundary, so that as built like atoms bond, as many of each. As the clean fault relaxed, its two sides moved 0.6 Å sideways from the ideal structure's. The record is for this charge alone, which needn't be the stable one.", "method": "r²SCAN, with plane waves and PAW, in a fixed periodic cell of 128 sites, in which the faults lie 17 Å apart and the guest 10.6 Å from its images. The learned potential PET-MAD, which knows no charge, relaxed 16 starts, with the guest or its neighbours pushed off each site. r²SCAN relaxed every atom, from each ideal site, and from six pushes of the guest or a neighbour, shaken and without symmetry. The plane waves faded out smoothly about a cutoff of 390 eV, with Gaussian smearing of 0.01 eV, and energies are taken to zero width. The k-mesh was 2×2×1, shifted off Γ. The DFT code's search for lower electronic states ran on each final structure, and included magnetic ones. HSE06 and PBEsol repeated the main sites as single points on r²SCAN's structures, at 300 and 300 eV. The structures were scaled by 0.996 for PBEsol, which brings the pure host to that functional's own volume. There is no spin–orbit coupling, and no vibration or temperature. Neighbours are listed out to 3.23 Å, or to 1.22 times the nearest one's distance if that is more.", "known_errors": "No segregation energy has been checked against a measurement. Wider or longer cells moved ten guests' energies by 0.003 eV (3%) on average, and at most by 0.019. A search with about three times the starts, and harder shakes, changed one of 32 cases drawn at random by over 0.01 eV: an interstitial H, by 0.08. None of those guests had a lone pair.", "doubts": ["Some of these results are doubtful; see the notes after them."], "segregation_energy_on_the_site_nearest_the_fault's_middle_eV": {"r2SCAN": -0.327, "HSE06": -0.346, "PBEsol": -0.298}, "agreement": "The methods agree on the sign. They span 0.048, or 15% of their mean size.", "sites": [{"height_ang": -1.04, "segregation_energy_eV": {"r2SCAN": -0.327, "HSE06": -0.346, "PBEsol": -0.298}, "r2SCAN": {"without_the_guest": {"neighbours_ang": "1 As at 2.645, 2 As at 2.674, 1 In at 2.766", "bader_charge_e": 0.59}, "neighbours_ang": "1 As at 2.681, 2 As at 2.818, 1 In at 2.907", "move_off_the_site_ang": 0.29, "bader_charge_e": 0.32, "gap_on_a_mesh_that_misses_the_band_edges_eV": 0.54}}, {"height_ang": -3.22, "segregation_energy_eV": {"r2SCAN": -0.189, "HSE06": -0.21, "PBEsol": -0.147}, "r2SCAN": {"without_the_guest": {"neighbours_ang": "2 As at 2.641, 1 As at 2.658, 1 As at 2.696", "bader_charge_e": 0.84}, "neighbours_ang": "2 As at 2.715, 1 As at 2.733, 1 As at 2.893", "move_off_the_site_ang": 0.17, "bader_charge_e": 0.58, "gap_on_a_mesh_that_misses_the_band_edges_eV": 0.73}}, {"height_ang": -5.46, "segregation_energy_eV": {"r2SCAN": 0.043}, "r2SCAN": {"without_the_guest": {"neighbours_ang": "2 As at 2.638, 2 As at 2.645", "bader_charge_e": 0.84}, "neighbours_ang": "1 As at 2.741, 2 As at 2.788, 1 As at 2.808", "move_off_the_site_ang": 0.05, "bader_charge_e": 0.6, "gap_on_a_mesh_that_misses_the_band_edges_eV": 0.62}}, {"height_ang": -7.54, "role": "the reference", "stands_at_eV": 0.0, "r2SCAN": {"without_the_guest": {"neighbours_ang": "3 As at 2.647, 1 As at 2.651", "bader_charge_e": 0.84}, "neighbours_ang": "3 As at 2.770, 1 As at 2.844", "move_off_the_site_ang": 0.03, "bader_charge_e": 0.6, "gap_on_a_mesh_that_misses_the_band_edges_eV": 0.72}}], "relaxation_volume_at_the_reference_from_the_cell's_pressure_r2SCAN_ang3": 12.7, "clean_fault_r2SCAN": {"energy_mJ_per_m2": 436, "expansion_along_the_normal_ang": 0.04, "volume_for_each_site_ang3": 28.57}, "perfect_crystal_r2SCAN": {"space_group": "F-43m (216)", "unstrained_cell_to_which_the_indices_refer": {"a_ang": 6.109, "b_ang": 6.109, "c_ang": 6.109, "alpha": 90.0, "beta": 90.0, "gamma": 90.0}, "bulk_modulus_at_fixed_shape_and_sites_GPa": 57, "unstrained_gap_eV": 0.09}, "structures_r2SCAN": {"about": "The atoms are those nearest the guest, in Å from it, with z along the fault's normal.", "cell_ang": [[8.64, -6.109, 0.0], [8.64, 6.109, 0.0], [0.0, 0.0, 34.639]], "at_a_height_of_-1.04_ang": ["Sb 0.000 0.000 0.000", "As 0.000 -1.578 -2.167", "As 2.494 1.310 -0.084", "As -2.494 1.310 -0.084", "In 0.000 -2.133 1.976", "As 2.193 2.358 2.098", "As -2.193 2.358 2.098", "In 2.201 2.946 -2.195", "In -2.201 2.946 -2.195", "As 0.000 -0.779 4.269", "In -2.184 -3.118 -2.136", "In 2.184 -3.118 -2.135", "In 0.000 3.886 2.020", "In 0.000 -0.083 -4.380", "In 4.513 -0.344 0.017", "In -4.513 -0.344 0.017", "As -2.155 -3.697 2.110", "As 2.155 -3.697 2.110", "In 2.165 0.729 4.238", "In -2.165 0.729 4.238"], "at_the_reference": ["Sb 0.000 0.000 0.000", "As 0.000 -1.539 -2.302", "As -2.238 1.629 -0.127", "As 2.238 1.629 -0.127", "As 0.000 -1.624 2.335", "In -2.171 3.097 2.071", "In 2.171 3.097 2.071", "In 2.177 -3.078 2.102", "In -2.177 -3.078 2.102", "In 4.340 0.022 -0.025", "In -4.340 0.022 -0.025", "In 0.000 0.050 4.366", "In -2.177 -3.046 -2.277", "In 2.177 -3.046 -2.277", "In 0.000 0.049 -4.405", "In -2.175 3.120 -2.307", "In 2.175 3.120 -2.307"]}, "notes_on_the_results": {"doubts": ["The two farthest sites differ by 0.043 eV, or 13% of the largest energy near the fault, so the reference is that uncertain."]}, "run_times": ["r²SCAN relaxation of the perfect crystal, in the DFT code (2 atoms): 10 s on 8 vCPUs (AMD EPYC).", "a search of a boundary's structures on the learned potential PET-MAD (32 atoms): 30 s on 16 vCPUs (AMD EPYC).", "r²SCAN relaxation of a fault, with single points of it and of the perfect crystal, in the DFT code (32 atoms): 606 s on 16 vCPUs (AMD EPYC 9755).", "a search of a guest's sites and forms on the learned potential PET-MAD (128 atoms): 52 s on 16 vCPUs (Intel Xeon).", "r²SCAN runs of the wide cell without a guest, in the DFT code, 2 runs (128 atoms): 35 to 507 s each on 16 vCPUs (Intel Xeon).", "r²SCAN relaxation and single point of a guest at one site, in the DFT code, 28 runs (128 atoms): 262 to 1,425 s each on 16 vCPUs (AMD EPYC, Intel Xeon).", "HSE06 single points on r²SCAN's structures, in the DFT code (128 atoms): 1,216 s on 32 vCPUs (Intel Xeon).", "PBEsol search for the perfect crystal's volume, in the DFT code (2 atoms): 4 s on 8 vCPUs (AMD EPYC).", "PBEsol single points on r²SCAN's structures, in the DFT code, 3 runs (128 atoms): 185 to 263 s each on 16 vCPUs (AMD EPYC, Intel Xeon)."]}